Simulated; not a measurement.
{"material": "R-3m CuAlO₂(01-12) on R-3m SrCN₂(01-12)", "family": "junctions of semiconductors and insulators", "design": {"substrate": "SrCN2", "film": "CuAlO2", "fit": 1}, "method": "One abrupt interface between two stoichiometric slabs in vacuum, at 0 K, with the film strained to the substrate. Indices are on the axes of each space group's standard setting. Each crystal was relaxed beforehand in r²SCAN+rVV10 in VASP. The learned potential PET-MAD ranked its faces and endings, and with D3 chose the arrangement, and but for magnetic metals and some other magnets set the film's thinning and inner displacements and each slab's far face, which DFT holds as they are. r²SCAN+rVV10 in our DFT code (PAW, 480 eV, dipole correction) relaxed up to 6 Å on each side of the interface, and the same atoms of each slab alone, for up to three pairs of endings. The values are those of the pair with the highest work of separation less the cost of its two cuts, which is the potential's less what the bare slabs gain in DFT. Band edges are those of the unstrained bulk crystals in HSE06, plus any spin–orbit shift from r²SCAN in VASP, lined up by the atoms' potentials in each slab's middle, and followed to the interface along any field there.", "check_against_measurements": {"summary": "The valence offsets were compared with published measurements on 103 pairs, whatever face was measured, and the conduction offsets on 40, many of them derived from measured gaps. They were 0.91 and 0.93 eV off (root mean square). Half of the valence offsets were within 0.38 eV, but 19 missed by over 1 eV, and the worst by 3.9 eV. Sorted afterwards, those with a face that is said to be made neutral by a partly filled plane, or with a warning of a field, did no better than predicting no change, and those with a gap of over 6 eV were about 1.2 eV off. The work and the dipole are unchecked. About a fifth of the library was added after this comparison: most of its magnets, ordered alloys and semimetals, every crystal of over 24 atoms, and those with Pr, Nd or a noble gas.", "properties": {"valence offset": {"bar": "missed, with a mean error in a change of 0.92 eV, against a bar of 0.35 and 1.76 for predicting no change", "least_change_taken_as_resolved": "0.95 eV"}, "conduction offset": {"bar": "missed, with a mean error in a change of 0.70 eV, against a bar of 0.35 and 1.42 for predicting no change", "least_change_taken_as_resolved": "0.95 eV"}}}, "known_limit": "Our DFT code often warns that a k-mesh, which is shifted off Γ, lacks the crystal's symmetry. For 107 bulk crystals with that warning, the HSE06 gaps were within 0.1 eV of VASP's. Its effect on the slabs is untested.", "warnings": ["Nothing tests how far the two crystals would react in time, or whether this interface could be grown. Other faces, endings or oxygen contents can give very different values."], "substrate": {"formula": "SrCN2", "space_group": "R-3m", "lattice_lengths_A": [3.952, 3.952, 15.122], "face": "(01-12)", "cells_in_the_ending": 1, "outer_planes_before_relaxing": "N, SrC at 0.5 Å, N at 1.0 Å", "on_the_relaxed_bare_face": "each element's outermost atom lies at a depth of 0.0 Å for N, 0.4 Å for C and 0.4 Å for Sr", "hse06_gap_eV": 4.41, "r2scan_rvv10_gap_without_spin_orbit_coupling_eV": 3.46, "spin_orbit_coupling_included": true, "bare_ionisation_energy_eV": 5.08, "bare_electron_affinity_eV": 0.68}, "film": {"formula": "CuAlO2", "space_group": "R-3m", "lattice_lengths_A": [2.834, 2.834, 16.945], "face": "(01-12)", "cells_in_the_ending": 1, "outer_planes_before_relaxing": "O, CuAl at 0.5 Å, O at 1.0 Å, O at 2.4 Å", "on_the_relaxed_bare_face": "each element's outermost atom lies at a depth of 0.0 Å for O, 0.5 Å for Cu and 0.6 Å for Al", "note": "The lattice lengths are the unstrained crystal's, and the bare levels the strained film's.", "hse06_gap_eV": 3.5, "r2scan_rvv10_gap_without_spin_orbit_coupling_eV": 2.24, "spin_orbit_coupling_included": true, "bare_ionisation_energy_eV": 5.94, "bare_electron_affinity_eV": 2.45}, "fit": "4 cells of CuAlO₂(01-12) on 3 of SrCN₂(01-12), with [2-1-10] along [01-1-1], in 65.6 Å² and 200 atoms; the film is strained by +0.8% and −2.4% in the plane and +0.4% along its normal", "values": {"valence_offset_eV": 0.52, "conduction_offset_eV": -0.39, "work_of_separation_J_per_m2": 0.74, "shortest_distance_across_A": 2.01, "interface_dipole_eV": 1.38, "alignment": "straddling (type I), with the lower conduction edge in CuAlO₂ and the higher valence edge in CuAlO₂"}, "standard_errors": {}, "definitions": {"valence_offset_eV": "The film's valence edge less the substrate's.", "conduction_offset_eV": "The film's conduction edge less the substrate's.", "work_of_separation_J_per_m2": "The energy to part the interface into two relaxed slabs, with the film still strained.", "shortest_distance_across_A": "The shortest distance between an atom of the substrate and one of the film.", "interface_dipole_eV": "How far joining raises the film's levels against the substrate's, from where a common vacuum level puts them."}, "search": ["the learned potential PET-MAD, with D3's dispersion, relaxed 32 placings, and has a work of separation of 0.80 J/m² for this one", "SrCN₂ ends, before relaxing and in one cell of its face, in N, SrC at 0.5 Å, N at 1.0 Å", "CuAlO₂ ends, before relaxing and in one cell of its face, in O, CuAl at 0.5 Å, O at 1.0 Å, O at 2.4 Å"], "other_endings": [], "bonding": "shortest distance across 2.01 Å (Al–N, the film's atom first); contacts within 1.17 times their covalent radii and 0.7 Å of both atoms' shortest: Al–N 3.0 per nm² at 2.01–2.06 Å, O–Sr 3.0 per nm² at 2.52–2.58 Å, Cu–Sr 3.0 per nm² at 3.06–3.35 Å", "structure": {"cell_A": [[0.0, 5.533, 0.0], [-11.857, 0.0, 0.0], [0.0, 0.0, 50.4]], "symbols": "N Sr C N N Sr C N N Sr C N N Sr C N N Sr C N N Sr C N N Sr C N N Sr C N N Sr C N N Sr C N N Sr C N N Sr C N N Sr C N N Sr C N N Sr C N N Sr C N N Sr C N N Sr C N O Cu Al O O Cu Al O O Cu Al O O Cu Al O O Cu Al O O Cu Al O O Cu Al O O Cu Al O O Cu Al O O Cu Al O O Cu Al O O Cu Al O O Cu Al O O Cu Al O O Cu Al O O Cu Al O O Cu Al O O Cu Al O O Cu Al O O Cu Al O O Cu Al O O Cu Al O O Cu Al O O Cu Al O O Cu Al O O Cu Al O O Cu Al O O Cu Al O O Cu Al O O Cu Al O O Cu Al O O Cu Al O", "substrate_atoms": 72, "positions_from_the_learned_potential_A": [[-3.95, 2.3, 7.28], [-5.93, 3.84, 7.68], [-7.9, 1.14, 7.63], [-7.9, 5.49, 8.02], [-5.93, 3.76, 10.24], [-7.9, 5.4, 10.68], [-5.93, 2.62, 10.71], [-5.93, 1.5, 11.19], [-3.95, 5.19, 13.31], [-5.93, 1.3, 13.82], [-7.9, 4.07, 13.82], [-7.9, 2.94, 14.32], [-5.93, 1.07, 16.43], [-7.9, 2.71, 16.93], [-5.93, 5.48, 16.93], [-5.93, 4.35, 17.44], [-3.97, 2.54, 19.57], [-5.95, 4.14, 20.11], [-7.9, 1.39, 20.19], [-7.9, 0.32, 20.79], [-5.95, 3.97, 22.91], [-7.96, 0.03, 23.37], [-5.66, 2.96, 23.54], [-5.36, 1.94, 24.18], [-11.85, 2.3, 7.28], [-1.97, 3.84, 7.68], [-3.95, 1.14, 7.63], [-3.95, 5.49, 8.02], [-1.98, 3.76, 10.24], [-3.95, 5.4, 10.68], [-1.98, 2.62, 10.71], [-1.98, 1.5, 11.19], [-0.0, 5.19, 13.31], [-1.98, 1.3, 13.82], [-3.95, 4.07, 13.82], [-3.95, 2.94, 14.32], [-1.98, 1.07, 16.43], [-3.95, 2.71, 16.93], [-1.98, 5.48, 16.93], [-1.98, 4.35, 17.44], [-11.85, 2.57, 19.55], [-1.98, 4.21, 20.0], [-4.01, 1.4, 20.03], [-4.06, 0.26, 20.48], [-1.93, 4.14, 22.57], [-3.82, 0.13, 23.07], [-1.95, 2.92, 22.74], [-1.97, 1.72, 22.85], [-7.9, 2.3, 7.28], [-9.88, 3.84, 7.68], [-11.85, 1.14, 7.63], [-11.85, 5.49, 8.02], [-9.88, 3.76, 10.24], [-11.86, 5.4, 10.68], [-9.88, 2.62, 10.71], [-9.88, 1.5, 11.19], [-7.9, 5.19, 13.31], [-9.88, 1.3, 13.82], [0.0, 4.07, 13.82], [-11.86, 2.94, 14.32], [-9.88, 1.07, 16.43], [0.0, 2.71, 16.93], [-9.88, 5.48, 16.93], [-9.88, 4.35, 17.44], [-7.91, 2.47, 19.6], [-9.86, 4.18, 20.04], [-11.82, 1.43, 19.99], [-11.78, 0.28, 20.43], [-9.92, 4.05, 22.7], [-0.09, 0.18, 22.97], [-10.19, 3.02, 23.31], [-10.47, 2.0, 23.93], [-4.54, 2.01, 43.12], [-6.33, 2.0, 42.65], [-3.54, 0.62, 42.56], [-2.24, 2.01, 42.23], [-3.79, 0.62, 40.72], [-5.58, 0.62, 40.26], [-2.6, 2.01, 40.28], [-1.44, 0.62, 39.78], [-3.05, 2.01, 38.42], [-4.85, 2.0, 37.91], [-1.89, 0.62, 37.91], [-6.64, 2.0, 37.39], [-2.36, 0.63, 36.06], [-4.16, 0.62, 35.54], [-7.12, 2.01, 35.54], [-5.96, 0.62, 35.02], [-1.68, 2.01, 33.7], [-3.47, 2.0, 33.17], [-6.44, 0.62, 33.18], [-5.27, 2.0, 32.66], [-6.92, 0.63, 31.33], [-2.78, 0.62, 30.81], [-5.75, 2.01, 30.81], [-4.58, 0.63, 30.32], [-6.21, 2.0, 28.96], [-2.06, 2.01, 28.42], [-5.0, 0.64, 28.46], [-3.85, 2.0, 27.96], [-5.41, 0.58, 26.6], [-7.23, 0.6, 26.31], [-4.32, 2.01, 25.92], [-3.17, 0.58, 25.55], [-10.47, 2.01, 43.12], [-0.4, 2.0, 42.65], [-9.47, 0.62, 42.56], [-8.17, 2.01, 42.23], [-9.71, 0.62, 40.72], [-11.51, 0.62, 40.26], [-8.53, 2.01, 40.28], [-7.37, 0.62, 39.78], [-8.98, 2.01, 38.42], [-10.78, 2.0, 37.91], [-7.81, 0.62, 37.91], [-0.72, 2.0, 37.39], [-8.29, 0.63, 36.06], [-10.09, 0.62, 35.54], [-1.2, 2.01, 35.54], [-0.03, 0.62, 35.02], [-7.6, 2.01, 33.7], [-9.4, 2.0, 33.17], [-0.51, 0.62, 33.18], [-11.2, 2.0, 32.66], [-0.99, 0.63, 31.33], [-8.71, 0.62, 30.81], [-11.68, 2.01, 30.81], [-10.51, 0.63, 30.3], [-0.27, 2.01, 28.92], [-8.0, 2.01, 28.44], [-10.95, 0.64, 28.42], [-9.8, 2.0, 27.91], [-11.34, 0.6, 26.42], [-1.36, 0.61, 26.07], [-10.11, 2.02, 25.89], [-8.95, 0.59, 25.64], [-4.54, 4.77, 43.12], [-6.33, 4.77, 42.65], [-3.54, 3.39, 42.56], [-2.24, 4.77, 42.23], [-3.79, 3.39, 40.72], [-5.58, 3.39, 40.26], [-2.6, 4.77, 40.28], [-1.44, 3.39, 39.78], [-3.05, 4.77, 38.42], [-4.85, 4.77, 37.91], [-1.89, 3.39, 37.91], [-6.64, 4.77, 37.39], [-2.36, 3.4, 36.06], [-4.16, 3.39, 35.54], [-7.12, 4.77, 35.54], [-5.96, 3.38, 35.02], [-1.68, 4.78, 33.7], [-3.47, 4.77, 33.17], [-6.44, 3.39, 33.18], [-5.27, 4.77, 32.66], [-6.92, 3.4, 31.33], [-2.78, 3.39, 30.81], [-5.75, 4.77, 30.81], [-4.58, 3.38, 30.32], [-6.18, 4.77, 28.97], [-2.03, 4.77, 28.49], [-5.01, 3.36, 28.46], [-3.81, 4.77, 28.07], [-5.42, 3.42, 26.6], [-7.23, 3.44, 26.2], [-4.1, 4.75, 26.28], [-3.15, 3.4, 25.58], [-10.47, 4.77, 43.12], [-0.4, 4.77, 42.65], [-9.47, 3.39, 42.56], [-8.17, 4.77, 42.23], [-9.71, 3.39, 40.72], [-11.51, 3.39, 40.26], [-8.53, 4.77, 40.28], [-7.37, 3.39, 39.78], [-8.98, 4.77, 38.42], [-10.78, 4.77, 37.91], [-7.81, 3.39, 37.91], [-0.72, 4.77, 37.39], [-8.29, 3.4, 36.06], [-10.09, 3.39, 35.54], [-1.2, 4.77, 35.54], [-0.03, 3.38, 35.02], [-7.6, 4.78, 33.7], [-9.4, 4.77, 33.17], [-0.51, 3.39, 33.18], [-11.2, 4.77, 32.66], [-0.99, 3.4, 31.33], [-8.71, 3.39, 30.81], [-11.68, 4.77, 30.81], [-10.51, 3.38, 30.29], [-0.25, 4.78, 28.92], [-7.97, 4.77, 28.51], [-10.96, 3.37, 28.41], [-9.78, 4.78, 28.02], [-11.35, 3.42, 26.46], [-1.34, 3.41, 26.02], [-10.02, 4.77, 26.23], [-8.96, 3.45, 25.65]], "relaxed_positions_A": [[-3.95, 2.3, 7.28], [-5.93, 3.84, 7.68], [-7.9, 1.14, 7.63], [-7.9, 5.49, 8.02], [-5.93, 3.76, 10.24], [-7.9, 5.4, 10.68], [-5.93, 2.62, 10.71], [-5.93, 1.5, 11.19], [-3.95, 5.19, 13.31], [-5.93, 1.3, 13.82], [-7.9, 4.07, 13.82], [-7.9, 2.94, 14.32], [-5.93, 1.07, 16.43], [-7.9, 2.71, 16.93], [-5.93, 5.48, 16.93], [-5.93, 4.35, 17.44], [-3.96, 2.52, 19.56], [-5.95, 4.11, 20.11], [-7.9, 1.37, 20.18], [-7.88, 0.3, 20.78], [-5.95, 3.93, 22.85], [-7.96, -0.02, 23.38], [-5.65, 2.93, 23.49], [-5.35, 1.92, 24.14], [-11.85, 2.3, 7.28], [-1.97, 3.84, 7.68], [-3.95, 1.14, 7.63], [-3.95, 5.49, 8.02], [-1.98, 3.76, 10.24], [-3.95, 5.4, 10.68], [-1.98, 2.62, 10.71], [-1.98, 1.5, 11.19], [0.0, 5.19, 13.31], [-1.98, 1.3, 13.82], [-3.95, 4.07, 13.82], [-3.95, 2.94, 14.32], [-1.98, 1.07, 16.43], [-3.95, 2.71, 16.93], [-1.98, 5.48, 16.93], [-1.98, 4.35, 17.44], [-11.85, 2.56, 19.54], [-1.98, 4.21, 20.0], [-4.01, 1.38, 20.01], [-4.07, 0.24, 20.47], [-1.91, 4.1, 22.55], [-3.82, 0.08, 23.08], [-1.95, 2.87, 22.66], [-1.99, 1.66, 22.71], [-7.9, 2.3, 7.28], [-9.88, 3.84, 7.68], [-11.85, 1.14, 7.63], [-11.85, 5.49, 8.02], [-9.88, 3.76, 10.24], [-11.86, 5.4, 10.68], [-9.88, 2.62, 10.71], [-9.88, 1.5, 11.19], [-7.9, 5.19, 13.31], [-9.88, 1.3, 13.82], [0.0, 4.07, 13.82], [-11.86, 2.94, 14.32], [-9.88, 1.07, 16.43], [0.0, 2.71, 16.93], [-9.88, 5.48, 16.93], [-9.88, 4.35, 17.44], [-7.91, 2.45, 19.57], [-9.86, 4.16, 20.05], [-11.8, 1.42, 19.98], [-11.76, 0.27, 20.43], [-9.93, 4.04, 22.66], [-0.09, 0.16, 23.01], [-10.22, 3.02, 23.27], [-10.51, 2.01, 23.91], [-4.52, 2.0, 43.1], [-6.31, 2.0, 42.63], [-3.52, 0.62, 42.54], [-2.22, 2.0, 42.22], [-3.77, 0.62, 40.7], [-5.56, 0.62, 40.24], [-2.58, 2.0, 40.26], [-1.42, 0.62, 39.77], [-3.03, 2.0, 38.4], [-4.83, 2.0, 37.89], [-1.87, 0.62, 37.89], [-6.62, 2.0, 37.38], [-2.34, 0.63, 36.05], [-4.14, 0.62, 35.52], [-7.1, 2.0, 35.53], [-5.94, 0.61, 35.01], [-1.66, 2.01, 33.68], [-3.45, 2.0, 33.16], [-6.42, 0.62, 33.16], [-5.25, 2.0, 32.64], [-6.9, 0.63, 31.31], [-2.76, 0.62, 30.79], [-5.73, 2.0, 30.79], [-4.56, 0.63, 30.29], [-6.2, 2.0, 28.94], [-2.06, 2.0, 28.4], [-5.0, 0.63, 28.44], [-3.85, 2.0, 27.92], [-5.42, 0.57, 26.58], [-7.24, 0.6, 26.29], [-4.31, 2.0, 25.91], [-3.17, 0.58, 25.53], [-10.45, 2.0, 43.1], [-0.38, 2.0, 42.63], [-9.45, 0.62, 42.54], [-8.15, 2.0, 42.22], [-9.69, 0.62, 40.7], [-11.49, 0.62, 40.24], [-8.51, 2.0, 40.26], [-7.35, 0.62, 39.77], [-8.96, 2.0, 38.4], [-10.76, 2.0, 37.89], [-7.79, 0.62, 37.89], [-0.7, 2.0, 37.38], [-8.27, 0.63, 36.05], [-10.07, 0.62, 35.52], [-1.18, 2.0, 35.53], [-0.01, 0.61, 35.01], [-7.58, 2.01, 33.68], [-9.38, 2.0, 33.16], [-0.49, 0.62, 33.16], [-11.18, 2.0, 32.64], [-0.97, 0.63, 31.31], [-8.69, 0.62, 30.79], [-11.66, 2.0, 30.79], [-10.49, 0.63, 30.27], [-0.27, 2.0, 28.9], [-8.0, 2.01, 28.44], [-10.94, 0.64, 28.4], [-9.79, 2.0, 27.88], [-11.35, 0.6, 26.4], [-1.37, 0.61, 26.07], [-10.12, 2.02, 25.88], [-8.97, 0.59, 25.6], [-4.52, 4.77, 43.1], [-6.31, 4.77, 42.63], [-3.52, 3.39, 42.54], [-2.22, 4.77, 42.22], [-3.77, 3.39, 40.7], [-5.56, 3.38, 40.24], [-2.58, 4.77, 40.26], [-1.42, 3.39, 39.77], [-3.03, 4.77, 38.4], [-4.83, 4.77, 37.89], [-1.87, 3.39, 37.89], [-6.62, 4.76, 37.38], [-2.34, 3.4, 36.05], [-4.14, 3.38, 35.52], [-7.1, 4.77, 35.53], [-5.94, 3.38, 35.01], [-1.66, 4.78, 33.68], [-3.45, 4.77, 33.16], [-6.42, 3.39, 33.16], [-5.25, 4.76, 32.64], [-6.9, 3.4, 31.31], [-2.76, 3.38, 30.79], [-5.73, 4.77, 30.79], [-4.56, 3.38, 30.29], [-6.17, 4.77, 28.95], [-2.02, 4.77, 28.48], [-5.01, 3.36, 28.44], [-3.81, 4.76, 28.04], [-5.43, 3.42, 26.58], [-7.24, 3.43, 26.19], [-4.1, 4.75, 26.27], [-3.16, 3.4, 25.55], [-10.45, 4.77, 43.1], [-0.38, 4.77, 42.63], [-9.45, 3.39, 42.54], [-8.15, 4.77, 42.22], [-9.69, 3.39, 40.7], [-11.49, 3.38, 40.24], [-8.51, 4.77, 40.26], [-7.35, 3.39, 39.77], [-8.96, 4.77, 38.4], [-10.76, 4.77, 37.89], [-7.79, 3.39, 37.89], [-0.7, 4.76, 37.38], [-8.27, 3.4, 36.05], [-10.07, 3.38, 35.52], [-1.18, 4.77, 35.53], [-0.01, 3.38, 35.01], [-7.58, 4.78, 33.68], [-9.38, 4.77, 33.16], [-0.49, 3.39, 33.16], [-11.18, 4.76, 32.64], [-0.97, 3.4, 31.31], [-8.69, 3.38, 30.79], [-11.66, 4.77, 30.79], [-10.49, 3.38, 30.27], [-0.24, 4.77, 28.91], [-7.97, 4.77, 28.5], [-10.95, 3.37, 28.39], [-9.77, 4.78, 28.0], [-11.35, 3.42, 26.44], [-1.35, 3.4, 26.02], [-10.02, 4.77, 26.21], [-8.97, 3.45, 25.62]], "largest_force_eV_per_A": 0.042}, "run_times": ["structure search with the learned potential PET-MAD and D3 (200 atoms): 831 s on 16 vCPUs (AMD EPYC).", "r²SCAN+rVV10 potentials and edges of a bulk crystal in our DFT code, 2 runs (4 atoms): 5 to 8 s each on 16 vCPUs (AMD EPYC).", "HSE06 band edges of a bulk crystal in our DFT code, 2 runs (4 atoms): 6 s each on 16 vCPUs (AMD EPYC).", "r²SCAN+rVV10 relaxation of a slab in our DFT code, 3 runs (72 to 200 atoms): 47 to 1,240 s each on 16 vCPUs (AMD EPYC).", "r²SCAN+rVV10 single point of a slab in our DFT code, 3 runs (72 to 200 atoms): 21 to 440 s each on 16 vCPUs (AMD EPYC, Intel Xeon)."]}